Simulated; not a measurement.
{"subject": "a clean grain boundary", "material": "TiC (rock salt)", "boundary": "Σ83 (735)[11-2] symmetric tilt boundary", "method": "Plane-wave PAW DFT in our DFT code, at 0 K, without vibrations or spin–orbit coupling. The cell is a periodic bicrystal of 108 atoms, with two equivalent boundaries about 13 Å apart. r²SCAN relaxed its atoms (to 0.01 eV/Å, from a shaken start in place of the program's test for saddles) and its third vector, with the other two held at r²SCAN's bulk lattice. The boundary's energy is the bicrystal's excess over the perfect crystal, on the same k-points in the plane. The work of separation is the energy to part one boundary into two faces in the same repeat, so it has no plastic work and no larger reconstruction. The faces are as the cut leaves them, and may keep part of the boundary. They may also be rough, or rebuild within that repeat as they relax. r²SCAN relaxed the faces on a coarser mesh, and their energy is on the bicrystal's. The values in PBEsol and RPBE are single points on r²SCAN's structures, scaled evenly to each method's own bulk volume. The bicrystal's mesh has 76 k-points, a Gaussian smearing of 0.15 eV is extrapolated to none, and the smooth cutoff's middle is 450 eV in r²SCAN, 450 eV in PBEsol and 450 eV in RPBE. The search for lower electronic states was on for these energies.", "search": "Potentials only proposed the structures. 2,937 trials, many with annealing, varied the grains' slide and the boundary's number of atoms, in repeats of up to 2 coincidence cells, at the crystal's own composition. Most ran on the learned potential NEP89, and the learned potential PET-MAD ranked the best. The first two searches, which were independent, did not end on the same energy. r²SCAN relaxed 5 candidates, and this is the lowest that ended soundly, or the simplest within 0.003 J/m² plus 0.7% of it. The cut is the weakest that the potential found in 799 trials, in the boundary's own repeat and a larger one. It tried flat and wavy cuts, and others from annealing which side each atom goes to, on a fitted count of broken bonds.", "lab_check": "Our energies of conducting compounds' boundaries have no lab check, as we found no usable measurement.", "our_tests": "These are of samples from all our crystals. Of 62 boundaries searched again, about three times as long and from other seeds, 4 fell by 3 to 5% in energy and no other by over 1%. In 30, grains 1.7 times as thick changed the energy by 1.3% on average (at most 6.5%), and the excess volume by 0.03 Å (10% of its mean). Relaxing 13 again, with no symmetry and the program's own tolerances and test for saddles, left 12 within 0.5%, while one grain of the other transformed. On six, VASP's r²SCAN was within 3% of our DFT code's in the work of separation, and in the energy within 4%, or 0.003 J/m² for a twin of 0.02.", "doubts": ["Its work of separation is an upper bound, as a larger repeat or a further search may find a weaker cut."], "geometry": {"relation": "The upper grain is the lower one turned by 180° about the boundary's normal.", "disorientation_deg": 42.7, "lower_grain's_directions": {"x": "[11-2]", "y": "[-11 19 4]"}, "r²SCAN_lattice_constants_A": [4.328, 4.328, 4.328], "in_series": ["symmetric tilt about [11-2], at 143.8° (the tilt angle, which is 0° on (1-10))"]}, "boundary_energy_J_m2": {"r²SCAN": 2.83, "PBEsol": 2.625, "RPBE": 2.387}, "work_of_separation_J_m2": {"r²SCAN": 3.51, "PBEsol": 4.01, "RPBE": 2.86}, "agreement": "The methods agree on the sign of the boundary's energy, and span 16% of r²SCAN's value. The methods agree on the sign of the work of separation, and span 33% of r²SCAN's value.", "r²SCAN_plain_faces": {"about": "r²SCAN relaxed the perfect crystal's slab, 14 Å thick or more and in its smallest repeat, at the flat cut on this plane that the potential found weakest. Where the grains' planes differ, it's the mean of their two slabs. They weren't rebuilt, and here lie well above the faces that the boundary's own cut leaves. The work to those faces is the work of that cleaving less the boundary's energy.", "work_of_cleaving_the_perfect_crystal_J_m2": 8.61, "work_of_separation_to_those_faces_J_m2": 5.78}, "r²SCAN_form": {"about": "A bond joins unlike atoms within 2.7 Å, so any between like atoms go uncounted. An atom is disturbed if its nearest shells, of twelve or more atoms, lie, as a root mean square, over a tenth of the shortest bond from their places in either grain. A hole's radius is the distance from its middle to the nearest nucleus. Counts are for one boundary.", "excess_volume_A3_per_A2": 0.24, "repeat_in_coincidence_cells": 1, "repeat's_area_A2": 42.7, "the_boundary's_plane_is": "no mirror or glide plane", "disturbed_atoms_per_nm2": 65.6, "net_bonds_missing_per_nm2": 11.7, "bonds_cut_in_separation_per_nm2": 32.8, "shortest_distances_A": {"bicrystal": {"C–C": 1.39, "C–Ti": 2.01, "Ti–Ti": 2.78}, "bulk": {"C–C": 3.06, "C–Ti": 2.16, "Ti–Ti": 3.06}}, "roomiest_hole's_radius_A": {"bicrystal": 2.08, "bulk": 1.87}}, "r²SCAN_sites": {"about": "The 12 most disturbed of the boundary's unlike sites, and then the bulk's.", "columns": ["element", "height_over_the_boundary_A", "in_each_repeat", "bonds", "shortest_bond_A", "mean_bond_A", "voronoi_volume_A3", "bader_charge_e"], "rows": [["C", 0.45, 1, 6, 2.07, 2.3, 9.0, -1.35], ["C", -0.67, 1, 6, 2.3, 2.43, 8.6, -0.86], ["C", 0.13, 1, 5, 2.21, 2.35, 10.9, -1.17], ["Ti", -0.63, 1, 4, 2.04, 2.06, 11.7, 1.39], ["Ti", 0.54, 1, 5, 2.01, 2.14, 11.9, 1.4], ["C", 1.08, 1, 5, 2.09, 2.23, 9.3, -1.17], ["C", -1.13, 1, 5, 2.07, 2.13, 8.7, -1.4], ["C", -1.02, 1, 5, 2.05, 2.28, 10.0, -1.37], ["Ti", 0.94, 1, 6, 2.04, 2.22, 11.7, 1.55], ["Ti", 1.96, 1, 5, 2.05, 2.13, 12.3, 1.48], ["Ti", -0.84, 1, 5, 2.04, 2.18, 12.4, 1.62], ["Ti", 1.33, 1, 6, 2.12, 2.3, 12.5, 1.51], ["Ti", "bulk", null, 6, 2.16, 2.16, 10.1, 1.79], ["C", "bulk", null, 6, 2.16, 2.16, 10.1, -1.79]]}, "r²SCAN_other_forms": [{"repeat_in_coincidence_cells": 1, "boundary_energy_J_m2": 2.876, "excess_volume_A3_per_A2": 0.37}, {"repeat_in_coincidence_cells": 1, "boundary_energy_J_m2": 2.943, "excess_volume_A3_per_A2": 0.33}], "r²SCAN_structure": {"about": "The relaxed bicrystal, in Cartesian Å. One boundary lies at z = 13.06, and the other at about 0.", "cell": [[5.3, 0.0, 0.0], [-0.883, 8.048, 0.0], [0.0, 0.0, 26.124]], "atoms": ["C 1.83 1.56 0.13", "C 4.15 3.54 0.45", "Ti 3.78 0.56 0.54", "Ti 0.32 7.31 0.94", "C 4.63 2.39 1.08", "Ti 2.92 5.70 1.33", "C 1.99 1.06 1.48", "Ti 0.23 4.26 1.96", "C 3.81 7.53 1.96", "Ti 2.92 2.81 2.37", "C 1.15 6.11 2.43", "Ti 0.23 1.39 2.81", "C 3.79 4.67 3.00", "Ti 2.01 7.96 3.26", "C 1.15 3.19 3.45", "Ti -0.63 6.50 3.73", "C 3.77 1.76 3.93", "Ti 2.03 5.05 4.19", "C 1.13 0.30 4.40", "Ti 4.66 3.60 4.70", "C 2.90 6.90 4.86", "Ti 2.01 2.13 5.15", "C 0.25 5.44 5.36", "Ti 4.67 0.68 5.61", "C 2.90 3.98 5.84", "Ti 1.13 7.27 6.08", "C 0.25 2.52 6.31", "Ti 3.78 5.83 6.54", "C 2.90 1.07 6.79", "Ti 1.14 4.37 7.00", "C -0.63 7.66 7.27", "Ti 3.78 2.91 7.47", "C 2.02 6.22 7.74", "Ti 1.13 1.45 7.97", "C 4.66 4.75 8.22", "Ti 2.90 8.03 8.41", "C 2.00 3.30 8.70", "Ti 0.24 6.61 8.91", "C 4.69 1.84 9.19", "Ti 2.87 5.14 9.37", "C 2.01 0.38 9.64", "Ti 0.22 3.74 9.73", "C 3.80 6.97 10.17", "Ti 2.93 2.20 10.26", "C 1.10 5.51 10.65", "Ti 0.24 0.73 10.80", "C 3.76 4.08 11.07", "Ti 2.08 7.37 11.22", "Ti 4.60 5.80 11.78", "C 3.75 1.21 11.93", "C 1.38 2.32 12.04", "Ti 1.98 4.54 12.22", "C 2.34 1.23 12.40", "Ti 4.76 2.94 12.43", "C 2.58 6.49 13.19", "C 0.27 4.51 13.51", "Ti 0.64 7.49 13.60", "Ti 4.10 0.74 14.00", "C -0.21 5.66 14.14", "Ti 1.50 2.35 14.39", "C 2.43 6.99 14.55", "Ti 4.18 3.79 15.02", "C 0.60 0.52 15.02", "Ti 1.50 5.24 15.43", "C 3.26 1.94 15.49", "Ti 4.19 6.65 15.88", "C 0.62 3.38 16.06", "Ti 2.41 0.09 16.33", "C 3.27 4.85 16.51", "Ti 5.04 1.55 16.79", "C 0.65 6.29 16.99", "Ti 2.39 2.99 17.25", "C 3.28 7.75 17.46", "Ti -0.25 4.45 17.76", "C 1.51 1.15 17.92", "Ti 2.41 5.92 18.22", "C 4.17 2.61 18.42", "Ti -0.25 7.37 18.67", "C 1.52 4.07 18.90", "Ti 3.28 0.78 19.14", "C 4.17 5.52 19.37", "Ti 0.64 2.22 19.60", "C 1.51 6.98 19.85", "Ti 3.28 3.67 20.06", "C 5.05 0.39 20.33", "Ti 0.64 5.14 20.53", "C 2.40 1.83 20.80", "Ti 3.28 6.59 21.03", "C -0.25 3.30 21.28", "Ti 1.52 0.01 21.47", "C 2.42 4.75 21.76", "Ti 4.18 1.44 21.97", "C -0.27 6.21 22.25", "Ti 1.55 2.91 22.43", "C 2.41 7.67 22.71", "Ti 4.20 4.31 22.79", "C 0.62 1.08 23.23", "Ti 1.49 5.84 23.33", "C 3.31 2.54 23.71", "Ti 4.18 7.32 23.86", "C 0.66 3.97 24.13", "Ti 2.34 0.68 24.29", "Ti -0.18 2.25 24.85", "C 0.67 6.84 25.00", "C 3.04 5.73 25.10", "Ti 2.44 3.51 25.29", "C 2.07 6.82 25.46", "Ti -0.35 5.11 25.49"]}, "run_times": ["search for the boundary's low forms, on the learned potential NEP89 (in LAMMPS) and the learned potential PET-MAD, 4 runs: 1,012 to 1,456 s each on 16 vCPUs (AMD EPYC, Intel Xeon).", "r²SCAN relaxation of the bulk, in our DFT code (2 atoms): 14 s on 16 vCPUs (AMD EPYC).", "r²SCAN relaxation of one form of the boundary, with single points of it and of the perfect crystal, in our DFT code, 4 runs (100 to 108 atoms): 256 to 340 s each on 16 vCPUs (AMD EPYC).", "r²SCAN relaxation of one form of the boundary, with single points of it and of the perfect crystal, in our DFT code (216 atoms): 1,278 s on 32 vCPUs (Intel Xeon).", "r²SCAN single points of the bicrystal and the perfect crystal, in our DFT code (108 atoms): 1,034 s on 32 vCPUs (Intel Xeon).", "search for the weakest cut, on the learned potential PET-MAD, 2 runs (108 to 216 atoms): 147 to 305 s each on 16 vCPUs (AMD EPYC).", "r²SCAN relaxation and single point of the cleaved cell, in our DFT code, 2 runs (108 atoms): 3,738 to 6,724 s each on 32 vCPUs (AMD EPYC, Intel Xeon).", "search for the weakest cut, by annealing on broken bonds and then on the learned potential PET-MAD, 2 runs (108 to 216 atoms): 439 to 599 s each on 16 vCPUs (AMD EPYC).", "r²SCAN relaxation and single point of the cleaved cell, in our DFT code, 2 runs (60 to 108 atoms): 59 s each on one H100.", "PBEsol relaxation of the bulk, in our DFT code (2 atoms): 14 s on 16 vCPUs (AMD EPYC).", "PBEsol single points of the bicrystal and the perfect crystal, in our DFT code (108 atoms): 29 s on one H100.", "PBEsol single point of the cleaved cell, in our DFT code (108 atoms): 24 s on one H100.", "RPBE relaxation of the bulk, in our DFT code (2 atoms): 12 s on 16 vCPUs (AMD EPYC).", "RPBE single points of the bicrystal and the perfect crystal, in our DFT code (108 atoms): 23 s on one H100.", "RPBE single point of the cleaved cell, in our DFT code (108 atoms): 35 s on one H100.", "r²SCAN single points of the bicrystal and the perfect crystal, in our DFT code, 2 runs (100 atoms): 33 to 50 s each on one H100.", "search for the perfect crystal's weakest flat cut, on the learned potential PET-MAD (60 atoms): 41 s on 8 vCPUs (AMD EPYC)."]}